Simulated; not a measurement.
{"formula": "Sr6AlRu2O12", "space_group": "C2/m", "property": "magnetic ground state among collinear orders", "method": {"name": "r²SCAN", "program": "dft", "known_error": "On oxides and halides that come out as metals without a U in our tests, it told rightly whether a magnet has a net moment or is an antiferromagnet in 25 of 44, and gave moments to 32 of 38 that have no magnetic order. Its competing phases and elements may have used one too. Put on one zero, their energies agreed within 0.13 meV per atom in nine of ten, but about one magnetic run in fifty ended in another state."}, "notes": ["The moments are spins alone, and a site's is that within a sphere whose radius is about 0.4 of its atom's shortest bond. That holds only a third to three quarters of a 4d or 5d ion's spin.", "A label such as O1 counts that element's sites, in the structure's order.", "Without a U, r²SCAN can turn an insulating oxide or halide with moments into a metal.", "r²SCAN can give a metal moments that are too large, or that the real one lacks, and can choose the wrong order."], "caution": "Some of these results are doubtful; see the notes after them.", "structure": {"cell": {"a": 16.469, "b": 5.469, "c": 6.824, "beta": 113.68}, "sites": [["Sr", "4i", 0.1144, 0, 0.7065], ["Sr", "4i", 0.2106, 0, 0.2863], ["Sr", "4i", 0.4521, 0, 0.7139], ["Al", "2a", 0, 0, 0], ["Ru", "4i", 0.3353, 0, 0.0003], ["O", "4e", 0.25, 0.25, 0], ["O", "4i", 0.0519, 0, 0.3106], ["O", "4i", 0.2807, 0, 0.681], ["O", "4i", 0.3868, 0, 0.3183], ["O", "8j", 0.0816, 0.2475, -0.0004]], "relaxed_in": "r²SCAN", "starting_structure": "a guess, made by putting other elements into another crystal's structure, and relaxing or resizing it with learned potentials"}, "values": {"magnetic_order": "antiferromagnetic", "kind_of_order_is_decided_in_this_method": false, "net_moment_μB_per_formula_unit": 0.0, "site_moments_μB": {"Ru": [1.3, -1.3], "O1": [0.19, -0.19], "O3": [0.11, -0.11], "O4": [0.11, -0.11], "O5": [0.11, -0.11]}, "list_of_orders": [{"order": "the ground state's order (spins opposed in none of the Ru–Ru pairs at 3.92 Å, all at 5.42 Å, all at 6.80 Å and none at 6.82 Å)", "energy_meV_per_magnetic_atom": -1.7}, {"order": "parallel spins", "energy_meV_per_magnetic_atom": 0}, {"order": "spins opposed in none of the Ru–Ru pairs at 3.92 Å, none at 5.42 Å, all at 6.80 Å and all at 6.82 Å", "energy_meV_per_magnetic_atom": 3.5}, {"order": "spins opposed in none of the Ru–Ru pairs at 3.92 Å, all at 5.42 Å, none at 6.80 Å and all at 6.82 Å", "energy_meV_per_magnetic_atom": 6.0}, {"order": "spins opposed in all of the Ru–Ru pairs at 3.92 Å, none at 5.42 Å, all at 6.80 Å and half at 6.82 Å", "energy_meV_per_magnetic_atom": 52}]}, "ground_state": {"method": "r²SCAN", "program": "dft", "energy_above_hull_meV_per_atom": 1}, "notes_on_the_results": {"notes": ["By their coarse meshes of k-points, the list's energies can be several meV off.", "The magnetic order is undecided, since the lowest states are too close to rank with confidence. One of them has a net moment of 5.0 μB per formula unit, and the values are for another. Spins are parallel out to 3.92 Å, and opposed in all of the Ru–Ru pairs at 5.43 Å and in none at 5.47 Å. The spins form (100) layers 2.6 to 5.0 Å apart, two up and two down. The pairs that O bridges at over 140° are Ru–O–Ru at 3.92 Å (180°), all parallel.", "This is the lowest state found from 19 collinear starts. The list's distances and energies, per Ru, are from rougher runs with fewer k-points, on the structure relaxed from parallel spins. With the two compared states relaxed and with the full k-points, this state lies 1.7 meV per Ru below parallel spins. The list leaves out further states, from +6.7 up.", "The ground state leaves out spin–orbit coupling, which is strong on Ru, and can change or remove the moments, and with them the order and any gap."]}}